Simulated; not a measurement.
{"material": "P6₃/mmc WB₂(0001) on P-6m2 GaSe(0001)", "family": "metals on semiconductors and insulators", "design": {"substrate": "GaSe", "film": "WB2", "fit": 1}, "method": "One abrupt interface between two stoichiometric slabs in vacuum, at 0 K, with the film strained to the substrate. Indices are on the axes of each space group's standard setting. Each crystal was relaxed beforehand in r²SCAN+rVV10 in VASP. The learned potential PET-MAD ranked its faces and endings, and with D3 chose the arrangement, and but for magnetic metals and some other magnets set the film's thinning and inner displacements and each slab's far face, which DFT holds as they are. r²SCAN+rVV10 in our DFT code (PAW, 480 eV, dipole correction) relaxed up to 6 Å on each side of the interface, and the same atoms of each slab alone, for up to three pairs of endings. The values are those of the pair with the highest work of separation less the cost of its two cuts, which is the potential's less what the bare slabs gain in DFT. Band edges are those of the unstrained bulk crystals in HSE06, plus any spin–orbit shift from r²SCAN in VASP, lined up by the atoms' potentials in each slab's middle, and followed to the interface along any field there.", "check_against_measurements": {"summary": "The barriers were compared with published measurements on 249 pairs, whatever face was measured and with a pair's two barriers related by its measured gap, and were 0.45 eV off for electrons and 0.53 for holes (root mean square), with the largest misses on wide gaps. Their differences between two substrates under one metal beat predicting none, though for electrons only narrowly without the gaps of over 5 eV, but those between two metals on one substrate didn't: they were 0.44 eV off against 0.38, though 70% of those measured at 0.2 eV or more had the right sign. The works were compared with those of 62 pairs, mostly from liquid drops on ceramics or glass and then raised by 28% (the median by which the solid metals' calculated surface energies exceed their liquids' measured surface tensions), and were 0.76 J/m² too high on average, most of all on nitrides, SiC and diamond, and their differences were worse than predicting none (1.04 against 0.54 J/m²). The dipole is unchecked. Where two metals' barriers were calculated to differ by 0.65 eV or more, the measured difference was typically a third of that, so a ranking of metals is the calculation's, and may not hold in real contacts. The 25 electron barriers that were calculated at 0.6 eV or less, with 1.5 eV or more for holes, were 0.5 eV too low on average. About a fifth of the library was added after this comparison: most of its magnets, ordered alloys and semimetals, every crystal of over 24 atoms, and those with Pr, Nd or a noble gas. Eleven electron barriers with those metals, seven of them Cr's, were then 0.77 eV off, or 0.43 without Cr on BN, which was 2.2 eV too low. Three more were stopped unfinished.", "properties": {"electron barrier": {"bar": "missed, with an error in a change of substrate of 0.63 eV, against a bar of 0.40 and 1.31 for predicting no change", "least_change_taken_as_resolved": "0.65 eV"}, "hole barrier": {"bar": "missed, with an error in a change of substrate of 0.80 eV, against a bar of 0.40 and 1.71 for predicting no change", "least_change_taken_as_resolved": "0.8 eV"}}, "failed": {"a barrier's change between two metals on one substrate": "an error of 0.44 eV, against a bar of 0.40 and 0.38 for predicting no change", "work of separation": "an error in a change of 1.04 J/m², against a bar of 0.45 and 0.54 for predicting no change"}}, "known_limit": "Against measurements of liquid metals on crystals with a gap, this method's works of separation did worse than predicting no change. They are those of ideal, clean faces, and can be many times the measured ones, above all on diamond, SiC and nitrides.", "warnings": ["Nothing tests how far the two crystals would react in time, or whether this interface could be grown. Other faces, endings or oxygen contents can give very different values."], "substrate": {"formula": "GaSe", "space_group": "P-6m2", "lattice_lengths_A": [3.76, 3.76, 16.028], "face": "(0001)", "cells_in_the_ending": 1, "outer_planes_before_relaxing": "Se, Ga at 1.2 Å", "on_the_relaxed_bare_face": "each element's outermost atom lies at a depth of 0.0 Å for Se and 1.2 Å for Ga", "hse06_gap_eV": 1.78, "r2scan_rvv10_gap_without_spin_orbit_coupling_eV": 1.39, "spin_orbit_coupling_included": true, "bare_ionisation_energy_eV": 5.41, "bare_electron_affinity_eV": 3.63}, "film": {"formula": "WB2", "space_group": "P6_3/mmc", "lattice_lengths_A": [3.006, 3.006, 13.93], "face": "(0001)", "cells_in_the_ending": 1, "outer_planes_before_relaxing": "W, B at 1.6 Å, B at 2.2 Å", "on_the_relaxed_bare_face": "each element's outermost atom lies at a depth of 0.0 Å for W and 1.5 Å for B", "note": "The lattice lengths are the unstrained crystal's, and the bare levels the strained film's.", "bare_work_function_eV": 5.0}, "fit": "12 cells of WB₂(0001) on 7 of GaSe(0001), with [01-10] along [5-4-10], in 85.7 Å² and 256 atoms; the film is strained by −4.5% and −4.5% in the plane and +2.8% along its normal", "values": {"electron_barrier_eV": 0.97, "hole_barrier_eV": 0.81, "work_of_separation_J_per_m2": 1.02, "shortest_distance_across_A": 2.6, "interface_dipole_eV": 0.4}, "standard_errors": {"electron_barrier_eV": 0.01, "hole_barrier_eV": 0.01, "interface_dipole_eV": 0.02, "shortest_distance_across_A": 0.01}, "definitions": {"electron_barrier_eV": "The substrate's conduction edge less the Fermi level.", "hole_barrier_eV": "The Fermi level less the substrate's valence edge.", "work_of_separation_J_per_m2": "The energy to part the interface into two relaxed slabs, with the film still strained.", "shortest_distance_across_A": "The shortest distance between an atom of the substrate and one of the film.", "interface_dipole_eV": "How far joining raises the film's levels against the substrate's, from where a common vacuum level puts them.", "standard_errors": "Rough allowances for tied endings, a field in a slab, charge in r²SCAN's bands or a semimetal's gap on the k-mesh. They aren't statistical, and leave out the method's own error."}, "search": ["the learned potential PET-MAD, with D3's dispersion, relaxed 64 placings of 4 pairs of endings, and has a work of separation of 1.35 J/m² for this one", "GaSe ends, before relaxing and in one cell of its face, in Se, Ga at 1.2 Å", "WB₂ ends, before relaxing and in one cell of its face, in W, B at 1.6 Å, B at 2.2 Å"], "other_endings": ["in the same DFT with GaSe ending in another arrangement of the same planes, which ranks 0.00 J/m² behind: electron barrier 0.99 eV, hole barrier 0.79 eV, dipole +0.36 eV and work of separation 1.02 J/m², with a bare ionisation energy of 5.43 eV for GaSe and W–Se nearest across (its joined cell's furthest atom, of Ga, moved 1.08 Å)", "in the same DFT with GaSe ending in another arrangement of the same planes and WB₂ ending in B₂, W at 1.6 Å, which ranks 0.69 J/m² behind: electron barrier 1.87 eV, hole barrier −0.09 eV, dipole +0.96 eV and work of separation 0.34 J/m², with a bare ionisation energy of 5.43 eV for GaSe, a bare work function of 6.48 eV for WB₂ and B–Se nearest across (its joined cell's furthest atom, of B, moved 0.04 Å; less sure, for charge in r²SCAN's own bands and a negative barrier)", "another pair of endings ties with the first, in this ranking or in the potential's alone, so its values could have come first"], "bonding": "shortest distance across 2.60 Å (W–Se, the film's atom first); contacts within 1.17 times their covalent radii and 0.7 Å of both atoms' shortest: W–Se 16.3 per nm² at 2.60–3.25 Å", "structure": {"cell_A": [[-1.88, 9.768, 0.0], [-7.52, -6.512, 0.0], [0.0, 0.0, 57.6]], "symbols": "Se Ga Ga Se Se Ga Ga Se Se Ga Ga Se Se Ga Ga Se Se Ga Ga Se Se Ga Ga Se Se Ga Ga Se Se Ga Ga Se Se Ga Ga Se Se Ga Ga Se Se Ga Ga Se Se Ga Ga Se Se Ga Ga Se Se Ga Ga Se Se Ga Ga Se Se Ga Ga Se Se Ga Ga Se Se Ga Ga Se Se Ga Ga Se Se Ga Ga Se Se Ga Ga Se Se Ga Ga Se Se Ga Ga Se Se Ga Ga Se Se Ga Ga Se Se Ga Ga Se Se Ga Ga Se Se Ga Ga Se B B W B B W B B W B B W B B W B B W B B W B B W B B W B B W B B W B B W B B W B B W B B W B B W B B W B B W B B W B B W B B W B B W B B W B B W B B W B B W B B W B B W B B W B B W B B W B B W B B W B B W B B W B B W B B W B B W B B W B B W B B W B B W B B W B B W B B W B B W B B W B B W", "substrate_atoms": 112, "positions_from_the_learned_potential_A": [[-5.64, -3.25, 6.81], [-5.64, -1.08, 7.97], [-5.64, -1.09, 10.41], [-5.64, -3.26, 11.57], [-3.76, -2.17, 14.84], [-5.64, -3.26, 16.0], [-5.64, -3.26, 18.43], [-3.76, -2.17, 19.59], [-5.64, -3.26, 22.85], [-5.64, -1.09, 24.01], [-5.64, -1.09, 26.44], [-5.64, -3.26, 27.6], [-3.76, -2.17, 30.87], [-5.65, -3.28, 32.03], [-5.99, -3.2, 34.54], [-3.95, -2.11, 35.63], [-7.52, 0.0, 6.81], [-7.52, 2.17, 7.97], [-7.52, 2.17, 10.41], [-7.52, -0.0, 11.57], [-5.64, 1.09, 14.84], [-7.52, -0.0, 16.0], [-7.52, -0.0, 18.43], [-5.64, 1.09, 19.59], [-7.52, -0.0, 22.85], [-7.52, 2.17, 24.01], [-7.52, 2.17, 26.44], [-7.52, -0.0, 27.6], [-5.64, 1.09, 30.87], [-7.53, -0.03, 32.06], [-7.73, 0.3, 34.51], [-5.61, 0.94, 35.59], [-3.76, 0.0, 6.81], [-3.76, 2.17, 7.97], [-3.76, 2.17, 10.41], [-3.76, -0.0, 11.57], [-1.88, 1.09, 14.84], [-3.76, -0.0, 16.0], [-3.76, -0.0, 18.43], [-1.88, 1.09, 19.59], [-3.76, -0.0, 22.85], [-3.76, 2.17, 24.01], [-3.76, 2.17, 26.44], [-3.76, -0.0, 27.6], [-1.88, 1.09, 30.87], [-3.76, 0.01, 31.98], [-3.68, 0.01, 34.39], [-1.89, 1.02, 35.72], [-5.64, 3.26, 6.81], [-5.64, 5.43, 7.97], [-5.64, 5.43, 10.41], [-5.64, 3.26, 11.57], [-3.76, 4.34, 14.84], [-5.64, 3.26, 16.0], [-5.64, 3.26, 18.43], [-3.76, 4.34, 19.59], [-5.64, 3.26, 22.85], [-5.64, 5.43, 24.01], [-5.64, 5.43, 26.44], [-5.64, 3.26, 27.6], [-3.76, 4.34, 30.87], [-5.63, 3.26, 32.0], [-6.0, 3.11, 34.41], [-4.09, 4.18, 35.72], [-0.0, 0.0, 6.81], [-7.52, -4.34, 7.97], [-7.52, -4.34, 10.41], [0.0, 0.0, 11.57], [-7.52, 4.34, 14.84], [0.0, 0.0, 16.0], [0.0, 0.0, 18.43], [-7.52, 4.34, 19.59], [0.0, 0.0, 22.85], [-7.52, -4.34, 24.01], [-7.52, -4.34, 26.44], [0.0, 0.0, 27.6], [-7.52, 4.34, 30.87], [-0.03, 0.03, 32.09], [-8.6, 2.73, 34.34], [-7.73, 4.59, 36.19], [-1.88, 3.26, 6.81], [-1.88, 5.43, 7.97], [-1.88, 5.43, 10.41], [-1.88, 3.26, 11.57], [-7.52, -2.17, 14.84], [-1.88, 3.26, 16.0], [-1.88, 3.26, 18.43], [-7.52, -2.17, 19.59], [-1.88, 3.26, 22.85], [-1.88, 5.43, 24.01], [-1.88, 5.43, 26.44], [-1.88, 3.26, 27.6], [-7.52, -2.17, 30.87], [-1.88, 3.27, 32.04], [-2.05, 3.16, 34.56], [-7.81, -1.95, 35.95], [-3.76, 6.52, 6.81], [-1.88, -1.08, 7.97], [-1.88, -1.09, 10.41], [-3.76, 6.51, 11.57], [-1.88, 7.6, 14.84], [-3.76, 6.51, 16.0], [-3.76, 6.51, 18.43], [-1.88, 7.6, 19.59], [-3.76, 6.51, 22.85], [-1.88, -1.09, 24.01], [-1.88, -1.09, 26.44], [-3.76, 6.51, 27.6], [-1.88, 7.6, 30.87], [-3.75, 6.51, 32.02], [-4.0, 6.42, 34.54], [-2.37, 7.35, 36.25], [-2.07, 5.6, 50.79], [-8.02, -1.46, 50.79], [-1.75, 3.97, 49.15], [-8.02, -1.46, 47.53], [-1.76, 3.96, 46.89], [-8.02, -1.46, 45.32], [-2.07, 5.6, 43.64], [-1.76, 3.97, 43.64], [-8.02, -1.46, 41.97], [-1.75, 3.96, 40.39], [-8.02, -1.46, 39.74], [-1.72, 3.96, 38.22], [-5.83, 2.34, 50.79], [-4.26, 1.8, 50.79], [-5.51, 0.71, 49.15], [-4.26, 1.8, 47.53], [-5.52, 0.71, 46.89], [-4.26, 1.8, 45.32], [-5.83, 2.34, 43.64], [-5.52, 0.71, 43.64], [-4.26, 1.8, 41.97], [-5.51, 0.71, 40.39], [-4.26, 1.79, 39.75], [-5.51, 0.74, 38.17], [-3.01, 2.88, 50.79], [-1.44, 2.34, 50.79], [-2.69, 1.26, 49.15], [-1.44, 2.34, 47.53], [-2.7, 1.25, 46.89], [-1.44, 2.34, 45.32], [-3.01, 2.88, 43.64], [-2.7, 1.25, 43.64], [-1.44, 2.34, 41.97], [-2.7, 1.25, 40.4], [-1.45, 2.33, 39.75], [-2.69, 1.25, 38.18], [-7.71, -3.09, 50.79], [-6.14, -3.63, 50.79], [-7.39, -4.71, 49.15], [-6.14, -3.63, 47.53], [-7.4, -4.72, 46.89], [-6.14, -3.63, 45.32], [-7.71, -3.09, 43.64], [-7.39, -4.72, 43.64], [-6.14, -3.63, 41.97], [-7.39, -4.72, 40.4], [-6.15, -3.63, 39.74], [-7.41, -4.73, 38.23], [-6.77, -0.37, 50.79], [-5.2, -0.92, 50.79], [-6.45, -2.0, 49.15], [-5.2, -0.92, 47.53], [-6.46, -2.01, 46.89], [-5.2, -0.92, 45.32], [-6.77, -0.37, 43.64], [-6.46, -2.0, 43.64], [-5.2, -0.92, 41.97], [-6.45, -2.0, 40.39], [-5.2, -0.91, 39.74], [-6.45, -1.99, 38.21], [-3.95, 0.17, 50.79], [-2.38, -0.38, 50.79], [-3.63, -1.46, 49.15], [-2.38, -0.38, 47.53], [-3.64, -1.46, 46.89], [-2.38, -0.37, 45.32], [-3.95, 0.17, 43.64], [-3.64, -1.46, 43.64], [-2.39, -0.38, 41.97], [-3.64, -1.46, 40.39], [-2.41, -0.38, 39.74], [-3.68, -1.49, 38.18], [-1.13, 0.71, 50.79], [-8.96, 3.42, 50.79], [-2.69, 8.85, 49.15], [-8.96, 3.42, 47.53], [-2.7, 8.85, 46.89], [-8.96, 3.42, 45.32], [-1.13, 0.71, 43.64], [-2.7, 8.85, 43.64], [-8.96, 3.42, 41.97], [-2.7, 8.85, 40.39], [-8.96, 3.42, 39.75], [-2.74, 8.89, 38.22], [-4.89, -2.55, 50.79], [-5.2, 6.68, 50.79], [-6.45, 5.6, 49.15], [-5.2, 6.68, 47.53], [-6.46, 5.59, 46.89], [-5.2, 6.68, 45.32], [-4.89, -2.55, 43.64], [-6.46, 5.6, 43.64], [-5.2, 6.68, 41.97], [-6.46, 5.59, 40.39], [-5.2, 6.68, 39.74], [-6.45, 5.59, 38.22], [-3.95, 7.77, 50.79], [-2.38, 7.22, 50.79], [-3.63, 6.14, 49.15], [-2.38, 7.22, 47.53], [-3.64, 6.14, 46.89], [-2.38, 7.22, 45.32], [-3.95, 7.77, 43.64], [-3.64, 6.14, 43.64], [-2.38, 7.22, 41.96], [-3.63, 6.14, 40.38], [-2.39, 7.22, 39.72], [-3.66, 6.09, 38.21], [-8.65, 1.8, 50.79], [-7.08, 1.25, 50.79], [-8.33, 0.17, 49.15], [-7.08, 1.25, 47.53], [-8.34, 0.17, 46.89], [-7.08, 1.25, 45.32], [-8.65, 1.8, 43.64], [-8.33, 0.17, 43.64], [-7.08, 1.25, 41.97], [-8.34, 0.17, 40.38], [-7.07, 1.25, 39.74], [-8.32, 0.18, 38.2], [-7.71, 4.51, 50.79], [-6.14, 3.97, 50.79], [-7.39, 2.88, 49.15], [-6.14, 3.97, 47.53], [-7.4, 2.88, 46.89], [-6.14, 3.97, 45.32], [-7.71, 4.51, 43.64], [-7.39, 2.88, 43.64], [-6.14, 3.97, 41.97], [-7.39, 2.88, 40.39], [-6.13, 3.96, 39.74], [-7.38, 2.88, 38.22], [-4.89, 5.05, 50.79], [-3.32, 4.51, 50.79], [-4.57, 3.43, 49.15], [-3.32, 4.51, 47.53], [-4.58, 3.42, 46.89], [-3.32, 4.51, 45.32], [-4.89, 5.05, 43.64], [-4.58, 3.42, 43.64], [-3.32, 4.51, 41.97], [-4.57, 3.42, 40.4], [-3.31, 4.5, 39.74], [-4.54, 3.43, 38.2]], "relaxed_positions_A": [[-5.64, -3.25, 6.81], [-5.64, -1.08, 7.97], [-5.64, -1.09, 10.41], [-5.64, -3.26, 11.57], [-3.76, -2.17, 14.84], [-5.64, -3.26, 16.0], [-5.64, -3.26, 18.43], [-3.76, -2.17, 19.59], [-5.64, -3.26, 22.85], [-5.64, -1.09, 24.01], [-5.64, -1.09, 26.44], [-5.64, -3.26, 27.6], [-3.76, -2.17, 30.87], [-5.64, -3.28, 32.01], [-5.81, -3.17, 34.48], [-3.88, -2.05, 35.6], [-7.52, 0.0, 6.81], [-7.52, 2.17, 7.97], [-7.52, 2.17, 10.41], [-7.52, 0.0, 11.57], [-5.64, 1.09, 14.84], [-7.52, 0.0, 16.0], [-7.52, 0.0, 18.43], [-5.64, 1.09, 19.59], [-7.52, 0.0, 22.85], [-7.52, 2.17, 24.01], [-7.52, 2.17, 26.44], [-7.52, 0.0, 27.6], [-5.64, 1.09, 30.87], [-7.52, -0.02, 32.0], [-7.54, 0.21, 34.42], [-5.58, 1.04, 35.62], [-3.76, 0.0, 6.81], [-3.76, 2.17, 7.97], [-3.76, 2.17, 10.41], [-3.76, 0.0, 11.57], [-1.88, 1.09, 14.84], [-3.76, 0.0, 16.0], [-3.76, 0.0, 18.43], [-1.88, 1.09, 19.59], [-3.76, 0.0, 22.85], [-3.76, 2.17, 24.01], [-3.76, 2.17, 26.44], [-3.76, 0.0, 27.6], [-1.88, 1.09, 30.87], [-3.76, 0.01, 31.99], [-3.68, 0.09, 34.4], [-1.89, 1.09, 35.73], [-5.64, 3.26, 6.81], [-5.64, 5.43, 7.97], [-5.64, 5.43, 10.41], [-5.64, 3.26, 11.57], [-3.76, 4.34, 14.84], [-5.64, 3.26, 16.0], [-5.64, 3.26, 18.43], [-3.76, 4.34, 19.59], [-5.64, 3.26, 22.85], [-5.64, 5.43, 24.01], [-5.64, 5.43, 26.44], [-5.64, 3.26, 27.6], [-3.76, 4.34, 30.87], [-5.61, 3.26, 32.0], [-5.93, 3.16, 34.4], [-4.02, 4.31, 35.79], [-0.0, 0.0, 6.81], [-7.52, -4.34, 7.97], [-7.52, -4.34, 10.41], [0.0, 0.0, 11.57], [-7.52, 4.34, 14.84], [0.0, 0.0, 16.0], [0.0, 0.0, 18.43], [-7.52, 4.34, 19.59], [0.0, 0.0, 22.85], [-7.52, -4.34, 24.01], [-7.52, -4.34, 26.44], [0.0, 0.0, 27.6], [-7.52, 4.34, 30.87], [-0.04, 0.03, 32.11], [-8.43, 2.7, 34.28], [-7.79, 4.66, 36.18], [-1.88, 3.26, 6.81], [-1.88, 5.43, 7.97], [-1.88, 5.43, 10.41], [-1.88, 3.26, 11.57], [-7.52, -2.17, 14.84], [-1.88, 3.26, 16.0], [-1.88, 3.26, 18.43], [-7.52, -2.17, 19.59], [-1.88, 3.26, 22.85], [-1.88, 5.43, 24.01], [-1.88, 5.43, 26.44], [-1.88, 3.26, 27.6], [-7.52, -2.17, 30.87], [-1.89, 3.27, 32.06], [-2.05, 3.22, 34.57], [-7.65, -1.98, 35.72], [-3.76, 6.52, 6.81], [-1.88, -1.08, 7.97], [-1.88, -1.09, 10.41], [-3.76, 6.51, 11.57], [-1.88, 7.6, 14.84], [-3.76, 6.51, 16.0], [-3.76, 6.51, 18.43], [-1.88, 7.6, 19.59], [-3.76, 6.51, 22.85], [-1.88, -1.09, 24.01], [-1.88, -1.09, 26.44], [-3.76, 6.51, 27.6], [-1.88, 7.6, 30.87], [-3.74, 6.51, 32.04], [-3.87, 6.53, 34.55], [-2.17, 7.54, 36.12], [-2.16, 5.59, 50.87], [-8.11, -1.47, 50.87], [-1.84, 3.96, 49.23], [-8.11, -1.47, 47.61], [-1.84, 3.96, 46.98], [-8.11, -1.46, 45.4], [-2.16, 5.59, 43.72], [-1.84, 3.96, 43.72], [-8.1, -1.47, 42.05], [-1.83, 3.96, 40.41], [-8.1, -1.46, 39.81], [-1.81, 3.98, 38.29], [-5.92, 2.33, 50.87], [-4.35, 1.79, 50.87], [-5.6, 0.71, 49.23], [-4.35, 1.79, 47.61], [-5.6, 0.7, 46.98], [-4.35, 1.79, 45.4], [-5.92, 2.33, 43.72], [-5.6, 0.71, 43.72], [-4.34, 1.79, 42.04], [-5.59, 0.7, 40.41], [-4.34, 1.79, 39.8], [-5.6, 0.74, 38.23], [-3.1, 2.88, 50.87], [-1.53, 2.33, 50.87], [-2.78, 1.25, 49.23], [-1.53, 2.33, 47.61], [-2.78, 1.25, 46.98], [-1.53, 2.33, 45.4], [-3.1, 2.88, 43.72], [-2.78, 1.25, 43.72], [-1.53, 2.33, 42.04], [-2.79, 1.24, 40.41], [-1.53, 2.33, 39.81], [-2.76, 1.25, 38.24], [-7.8, -3.09, 50.87], [-6.23, -3.64, 50.87], [-7.48, -4.72, 49.23], [-6.23, -3.64, 47.61], [-7.48, -4.72, 46.98], [-6.23, -3.63, 45.4], [-7.8, -3.09, 43.72], [-7.48, -4.72, 43.72], [-6.22, -3.64, 42.04], [-7.48, -4.72, 40.41], [-6.23, -3.64, 39.78], [-7.49, -4.73, 38.27], [-6.86, -0.38, 50.87], [-5.29, -0.92, 50.87], [-6.54, -2.01, 49.23], [-5.29, -0.92, 47.61], [-6.54, -2.01, 46.98], [-5.29, -0.92, 45.4], [-6.86, -0.38, 43.72], [-6.54, -2.01, 43.72], [-5.29, -0.93, 42.04], [-6.53, -2.0, 40.4], [-5.29, -0.92, 39.79], [-6.58, -1.99, 38.25], [-4.04, 0.16, 50.87], [-2.47, -0.38, 50.87], [-3.72, -1.46, 49.23], [-2.47, -0.38, 47.61], [-3.72, -1.47, 46.98], [-2.47, -0.38, 45.4], [-4.04, 0.16, 43.72], [-3.72, -1.46, 43.72], [-2.47, -0.37, 42.04], [-3.73, -1.47, 40.4], [-2.49, -0.38, 39.8], [-3.75, -1.51, 38.23], [-1.22, 0.71, 50.87], [-9.05, 3.42, 50.87], [-2.78, 8.85, 49.23], [-9.05, 3.42, 47.61], [-2.78, 8.84, 46.98], [-9.05, 3.42, 45.4], [-1.22, 0.71, 43.72], [-2.78, 8.85, 43.72], [-9.04, 3.42, 42.04], [-2.8, 8.85, 40.41], [-9.05, 3.42, 39.8], [-2.82, 8.85, 38.27], [-4.98, -2.55, 50.87], [-5.29, 6.68, 50.87], [-6.54, 5.59, 49.23], [-5.29, 6.68, 47.61], [-6.54, 5.59, 46.98], [-5.29, 6.68, 45.4], [-4.98, -2.55, 43.72], [-6.54, 5.59, 43.72], [-5.28, 6.67, 42.04], [-6.54, 5.59, 40.41], [-5.29, 6.68, 39.8], [-6.53, 5.58, 38.27], [-4.04, 7.76, 50.87], [-2.47, 7.22, 50.87], [-3.72, 6.13, 49.23], [-2.47, 7.22, 47.61], [-3.72, 6.13, 46.98], [-2.47, 7.22, 45.4], [-4.04, 7.76, 43.72], [-3.72, 6.13, 43.72], [-2.47, 7.22, 42.04], [-3.72, 6.13, 40.4], [-2.47, 7.22, 39.79], [-3.73, 6.1, 38.26], [-8.74, 1.79, 50.87], [-7.17, 1.25, 50.87], [-8.42, 0.17, 49.23], [-7.17, 1.25, 47.61], [-8.42, 0.16, 46.98], [-7.17, 1.25, 45.4], [-8.74, 1.79, 43.72], [-8.42, 0.16, 43.72], [-7.16, 1.25, 42.04], [-8.42, 0.17, 40.41], [-7.16, 1.25, 39.81], [-8.42, 0.18, 38.27], [-7.8, 4.51, 50.87], [-6.23, 3.96, 50.87], [-7.48, 2.88, 49.23], [-6.23, 3.96, 47.61], [-7.48, 2.87, 46.98], [-6.23, 3.96, 45.4], [-7.8, 4.51, 43.72], [-7.48, 2.88, 43.72], [-6.23, 3.96, 42.04], [-7.48, 2.87, 40.41], [-6.22, 3.95, 39.8], [-7.48, 2.88, 38.28], [-4.98, 5.05, 50.87], [-3.41, 4.5, 50.87], [-4.66, 3.42, 49.23], [-3.41, 4.5, 47.61], [-4.66, 3.42, 46.98], [-3.41, 4.51, 45.4], [-4.98, 5.05, 43.72], [-4.66, 3.42, 43.72], [-3.41, 4.51, 42.04], [-4.65, 3.41, 40.41], [-3.4, 4.5, 39.8], [-4.63, 3.42, 38.27]], "largest_force_eV_per_A": 0.058}, "run_times": ["structure search with the learned potential PET-MAD and D3 (256 atoms): 564 s on 16 vCPUs (AMD EPYC).", "r²SCAN+rVV10 potentials and edges of a bulk crystal in our DFT code (8 atoms): 5 s on 16 vCPUs (AMD EPYC).", "HSE06 band edges of a bulk crystal in our DFT code (8 atoms): 9 s on 16 vCPUs (AMD EPYC).", "r²SCAN+rVV10 relaxation of a slab in our DFT code, 7 runs (112 to 256 atoms): 96 to 2,024 s each on 16 vCPUs (AMD EPYC, Intel Xeon).", "r²SCAN+rVV10 single point of a slab in our DFT code, 3 runs (256 atoms): 463 to 786 s each on 60 vCPUs (AMD EPYC, Intel Xeon).", "r²SCAN+rVV10 single point of a slab in our DFT code, 4 runs (112 to 144 atoms): 143 to 195 s each on 16 vCPUs (AMD EPYC)."]}